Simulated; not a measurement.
{"formula": "InSb4F13", "space_group": "I-4", "property": "dielectric response", "method": {"name": "r²SCAN perturbation theory, at 0 K", "program": "dft", "known_error": "In our tests against measurements, in r²SCAN, electronic permittivities of main-group and closed-shell compounds were typically 4% too high (65 crystals)."}, "notes": ["The indices and the reflectance, at normal incidence, hold well below the gap and above the vibrations, and the polarisability is by Clausius and Mossotti's relation. A single permittivity is a mean over directions, and the single index and the reflectance follow from the mean electronic permittivity. The principal indices are listed lowest first, and the birefringence is their spread.", "Tensors have x along a and y in the plane of a and b, and a Born tensor is that of the atom at its site's listed position, with a row for each direction of the field. An element's sites are numbered in the structure's order.", "The listed frequencies are harmonic, at Γ and transverse, with each degenerate set given once. Stability away from Γ wasn't calculated.", "The values leave out spin–orbit coupling.", "The remaining notes are on the crystal's structure and ground state.", "The gap of a halide in r²SCAN is typically 25 to 35% too narrow, by our tests."], "caution": "Some of these results are doubtful; see the notes after them.", "values": {"static_permittivity": null, "electronic_permittivity": 2.86, "ionic_permittivity": null, "refractive_index": 1.69, "principal_refractive_indices": [1.681, 1.681, 1.713], "birefringence": 0.031, "reflectance_below_the_gap": 0.066, "electronic_polarisability_Å3_per_formula_unit": 27.3, "static_permittivity_tensor": null, "electronic_permittivity_tensor": [[2.83, 0, 0], [0, 2.83, 0], [0, 0, 2.93]], "born_charges_e": [{"site": "In", "mean": 1.9, "tensor": [[1.47, 0.08, 0], [-0.08, 1.47, 0], [0, 0, 2.76]]}, {"site": "Sb", "mean": 3.72, "tensor": [[3.13, -0.07, -0.11], [0.02, 4.38, -0.09], [-0.22, -0.2, 3.64]]}, {"site": "F1", "mean": -1.68, "tensor": [[-1.52, -0.17, 0], [0.17, -1.52, 0], [0, 0, -1.99]]}, {"site": "F2", "mean": -1.34, "tensor": [[-1.2, -0.51, 0.05], [-0.82, -1.57, -0.68], [-0.19, -0.67, -1.25]]}, {"site": "F3", "mean": -1.27, "tensor": [[-1.32, -0.67, -0.35], [-0.36, -1.29, -0.43], [-0.27, -0.58, -1.18]]}, {"site": "F4", "mean": -1.17, "tensor": [[-1.02, -0.16, 0.32], [-0.29, -1.08, 0.27], [0.61, 0.24, -1.4]]}], "infrared_active_frequencies_cm-1": [15, 38, 57, 62, 77, 79, 96, 109, 112, 121, 129, 141, 174, 177, 230, 233, 245, 251, 285, 298, 443, 447, 480, 493, 551, 575], "permittivity_that_each_adds": null, "other_optical_frequencies_cm-1": [58, 87, 110, 131, 147, 188, 240, 256, 262, 470, 489, 532], "highest_polar_longitudinal_frequency_cm-1": 582}, "structure": {"cell": {"a": 9.563, "c": 6.526}, "sites": [["In", "2a", 0, 0, 0], ["Sb", "8g", 0.0228, 0.2999, 0.4968], ["F", "2c", 0, 0.5, 0.25], ["F", "8g", 0.0715, 0.8494, 0.6578], ["F", "8g", 0.082, 0.3686, 0.9022], ["F", "8g", 0.0996, 0.7658, 0.2787]], "relaxed_in": "r²SCAN", "starting_structure": "a guess, made by putting other elements into another crystal's structure, and relaxing or resizing it with learned potentials"}, "ground_state": {"method": "r²SCAN", "program": "dft", "energy_above_hull_meV_per_atom": 44, "magnetic_order": "none"}, "notes_on_the_results": {"notes": ["The static permittivity is too unsure to count as a result. A polar vibration, at 15 cm⁻¹, is too near zero to tell whether the crystal would distort, since for such a vibration a real frequency under 23 cm⁻¹ can't be told from an imaginary one. As calculated, the static permittivity would be 18.5 in the plane of a and b and 289 along c, with a mean of 109. The polar vibrations' mean frequency, weighted by what each adds and taken over inverse squares, is only roughly 16 cm⁻¹.", "The lowest optical vibration's kinetic energy is 43% In, 37% F and 20% Sb, and the highest one's 85% F and 15% Sb.", "The stiffness against its softest strain is too small, or too uncertain, to tell whether the structure is mechanically stable."]}, "run_times": {"this_property": ["r²SCAN DFPT Γ-point phonons, permittivity and Born charges with their ground state (18 atoms, 32 k-points, further k-points of its own for the field's response): 24 s on 16 vCPUs (AMD EPYC)."]}}